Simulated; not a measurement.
{"material": "P6₃/mmc Mo₂GaC(0001) on Cc Cu₂GeSe₃(010)", "family": "metals on semiconductors and insulators", "design": {"substrate": "Cu2GeSe3", "film": "Mo2GaC", "fit": 1}, "method": "One abrupt interface between two stoichiometric slabs in vacuum, at 0 K, with the film strained to the substrate. Indices are on the axes of each space group's standard setting. Each crystal was relaxed beforehand in r²SCAN+rVV10 in VASP. The learned potential PET-MAD ranked its faces and endings, and with D3 chose the arrangement, and but for magnetic metals and some other magnets set the film's thinning and inner displacements and each slab's far face, which DFT holds as they are. r²SCAN+rVV10 in our DFT code (PAW, 480 eV, dipole correction) relaxed up to 6 Å on each side of the interface, and the same atoms of each slab alone, for up to three pairs of endings. The values are those of the pair with the highest work of separation less the cost of its two cuts, which is the potential's less what the bare slabs gain in DFT. Band edges are those of the unstrained bulk crystals in HSE06, plus any spin–orbit shift from r²SCAN in VASP, lined up by the atoms' potentials in each slab's middle, and followed to the interface along any field there.", "check_against_measurements": {"summary": "The barriers were compared with published measurements on 249 pairs, whatever face was measured and with a pair's two barriers related by its measured gap, and were 0.45 eV off for electrons and 0.53 for holes (root mean square), with the largest misses on wide gaps. Their differences between two substrates under one metal beat predicting none, though for electrons only narrowly without the gaps of over 5 eV, but those between two metals on one substrate didn't: they were 0.44 eV off against 0.38, though 70% of those measured at 0.2 eV or more had the right sign. The works were compared with those of 62 pairs, mostly from liquid drops on ceramics or glass and then raised by 28% (the median by which the solid metals' calculated surface energies exceed their liquids' measured surface tensions), and were 0.76 J/m² too high on average, most of all on nitrides, SiC and diamond, and their differences were worse than predicting none (1.04 against 0.54 J/m²). The dipole is unchecked. Where two metals' barriers were calculated to differ by 0.65 eV or more, the measured difference was typically a third of that, so a ranking of metals is the calculation's, and may not hold in real contacts. The 25 electron barriers that were calculated at 0.6 eV or less, with 1.5 eV or more for holes, were 0.5 eV too low on average. About a fifth of the library was added after this comparison: most of its magnets, ordered alloys and semimetals, every crystal of over 24 atoms, and those with Pr, Nd or a noble gas. Eleven electron barriers with those metals, seven of them Cr's, were then 0.77 eV off, or 0.43 without Cr on BN, which was 2.2 eV too low. Three more were stopped unfinished.", "properties": {"electron barrier": {"bar": "missed, with an error in a change of substrate of 0.63 eV, against a bar of 0.40 and 1.31 for predicting no change", "least_change_taken_as_resolved": "0.65 eV"}, "hole barrier": {"bar": "missed, with an error in a change of substrate of 0.80 eV, against a bar of 0.40 and 1.71 for predicting no change", "least_change_taken_as_resolved": "0.8 eV"}}, "failed": {"a barrier's change between two metals on one substrate": "an error of 0.44 eV, against a bar of 0.40 and 0.38 for predicting no change", "work of separation": "an error in a change of 1.04 J/m², against a bar of 0.45 and 0.54 for predicting no change"}}, "known_limit": "Against measurements of liquid metals on crystals with a gap, this method's works of separation did worse than predicting no change. They are those of ideal, clean faces, and can be many times the measured ones, above all on diamond, SiC and nitrides. Our DFT code often warns that a k-mesh, which is shifted off Γ, lacks the crystal's symmetry. For 107 bulk crystals with that warning, the HSE06 gaps were within 0.1 eV of VASP's. Its effect on the slabs is untested.", "warnings": ["Nothing tests how far the two crystals would react in time, or whether this interface could be grown. Other faces, endings or oxygen contents can give very different values."], "caution": "Some of these results are doubtful; see the notes after them.", "substrate": {"formula": "Cu2GeSe3", "space_group": "Cc", "lattice_lengths_A": [6.754, 11.783, 6.797], "face": "(010)", "cells_in_the_ending": 1, "outer_planes_before_relaxing": "CuGeSe₂, Cu₂Se₂ at 1.9 Å", "on_the_relaxed_bare_face": "each element's outermost atom lies at a depth of 0.0 Å for Se, 0.8 Å for Ge and 0.8 Å for Cu", "hse06_gap_eV": 0.48, "r2scan_rvv10_gap_without_spin_orbit_coupling_eV": 0.08, "spin_orbit_coupling_included": true, "bare_ionisation_energy_eV": 5.32, "bare_electron_affinity_eV": 4.84}, "film": {"formula": "Mo2GaC", "space_group": "P6_3/mmc", "lattice_lengths_A": [3.046, 3.046, 13.104], "face": "(0001)", "cells_in_the_ending": 1, "outer_planes_before_relaxing": "Mo, C at 1.2 Å, Mo at 2.3 Å", "on_the_relaxed_bare_face": "each element's outermost atom lies at a depth of 0.0 Å for Mo, 1.1 Å for C and 4.4 Å for Ga", "note": "The lattice lengths are the unstrained crystal's, and the bare levels the strained film's.", "bare_work_function_eV": 4.79}, "fit": "11 cells of Mo₂GaC(0001) on 2 of Cu₂GeSe₃(010), with [14-50] along [101], in 86.7 Å² and 184 atoms; the film is strained by +1.8% and −3.6% in the plane and +1.3% along its normal", "values": {"electron_barrier_eV": -0.23, "hole_barrier_eV": 0.72, "work_of_separation_J_per_m2": 3.06, "shortest_distance_across_A": 2.5, "interface_dipole_eV": 0.18}, "standard_errors": {"electron_barrier_eV": 0.23, "hole_barrier_eV": 0.23, "interface_dipole_eV": 0.23}, "definitions": {"electron_barrier_eV": "The substrate's conduction edge less the Fermi level.", "hole_barrier_eV": "The Fermi level less the substrate's valence edge.", "work_of_separation_J_per_m2": "The energy to part the interface into two relaxed slabs, with the film still strained.", "shortest_distance_across_A": "The shortest distance between an atom of the substrate and one of the film.", "interface_dipole_eV": "How far joining raises the film's levels against the substrate's, from where a common vacuum level puts them.", "standard_errors": "Rough allowances for tied endings, a field in a slab, charge in r²SCAN's bands or a semimetal's gap on the k-mesh. They aren't statistical, and leave out the method's own error."}, "search": ["the learned potential PET-MAD, with D3's dispersion, relaxed 32 placings of 2 pairs of endings, and has a work of separation of 3.59 J/m² for this one", "Cu₂GeSe₃ ends, before relaxing and in one cell of its face, in CuGeSe₂, Cu₂Se₂ at 1.9 Å", "Mo₂GaC ends, before relaxing and in one cell of its face, in Mo, C at 1.2 Å, Mo at 2.3 Å"], "other_endings": [], "bonding": "shortest distance across 2.50 Å (Mo–Ge, the film's atom first); contacts within 1.17 times their covalent radii and 0.7 Å of both atoms' shortest: Mo–Ge 6.9 per nm² at 2.50–2.62 Å, Mo–Se 13.8 per nm² at 2.51–2.67 Å, Mo–Cu 6.9 per nm² at 2.63–2.74 Å", "structure": {"cell_A": [[-4.526, 6.421, 0.0], [-8.983, -6.421, 0.0], [0.0, 0.0, 50.4]], "symbols": "Se Se Cu Ge Cu Se Se Cu Ge Cu Se Se Se Se Cu Ge Cu Se Se Cu Ge Cu Se Se Se Se Cu Ge Cu Se Se Cu Ge Cu Se Se Se Se Cu Ge Cu Se Se Cu Ge Cu Se Se Se Se Cu Ge Cu Se Se Cu Ge Cu Se Se Se Se Cu Ge Cu Se Se Cu Ge Cu Se Se Se Se Cu Ge Cu Se Se Cu Ge Cu Se Se Se Se Cu Ge Cu Se Se Cu Ge Cu Se Se Ga Mo C Mo Ga Mo C Mo Ga Mo C Mo Ga Mo C Mo Ga Mo C Mo Ga Mo C Mo Ga Mo C Mo Ga Mo C Mo Ga Mo C Mo Ga Mo C Mo Ga Mo C Mo Ga Mo C Mo Ga Mo C Mo Ga Mo C Mo Ga Mo C Mo Ga Mo C Mo Ga Mo C Mo Ga Mo C Mo Ga Mo C Mo Ga Mo C Mo Ga Mo C Mo Ga Mo C Mo", "substrate_atoms": 96, "positions_from_the_learned_potential_A": [[-4.69, 3.98, 7.78], [-2.41, 0.84, 7.69], [-0.51, -0.23, 8.58], [-2.7, 3.0, 8.45], [-3.35, 0.12, 9.78], [-10.21, -2.31, 9.89], [-5.67, 0.87, 9.93], [-7.95, -3.13, 9.86], [-9.09, -6.27, 11.83], [-2.28, 3.2, 11.85], [-4.57, 4.08, 11.85], [-2.38, 0.82, 11.87], [-10.27, -2.38, 13.85], [-5.66, 0.86, 13.86], [-3.39, 0.0, 13.86], [-8.0, -3.07, 13.88], [-0.09, 0.03, 15.77], [-4.59, 4.08, 15.8], [-2.32, 0.86, 15.81], [-2.35, 3.24, 15.84], [-3.51, 0.14, 17.73], [-7.88, -3.21, 17.74], [-10.15, -2.35, 17.75], [-5.77, 0.83, 17.75], [-4.66, 4.04, 19.75], [-2.28, 0.86, 19.75], [-0.01, 0.0, 19.75], [-2.39, 3.35, 19.77], [-3.46, 0.03, 21.66], [-10.19, -2.35, 21.69], [-5.7, 0.86, 21.7], [-7.96, -3.18, 21.73], [-0.13, 0.14, 23.62], [-2.28, 3.21, 23.64], [-4.55, 4.07, 23.64], [-2.4, 0.83, 23.64], [-10.23, -2.2, 25.54], [-5.66, 0.82, 25.66], [-3.45, -0.09, 25.59], [-8.05, -3.07, 25.6], [-4.58, 6.38, 27.48], [-4.58, 4.0, 27.54], [-2.21, 0.93, 27.37], [-2.32, 3.28, 27.37], [-2.58, 1.08, 29.64], [-7.83, -2.67, 29.66], [-10.93, -2.31, 29.72], [-5.72, 0.02, 29.68], [-6.92, -2.44, 7.78], [-9.17, 0.84, 7.69], [-7.26, -0.23, 8.58], [-4.93, -3.42, 8.45], [-10.11, 0.12, 9.78], [-3.46, -2.31, 9.89], [-7.9, -5.55, 9.93], [-5.72, 3.29, 9.86], [-6.86, 0.15, 11.83], [-4.51, -3.22, 11.85], [-6.8, -2.35, 11.85], [-9.14, 0.82, 11.87], [-3.51, -2.38, 13.85], [-7.89, -5.56, 13.86], [-10.15, 0.0, 13.86], [-5.77, 3.35, 13.88], [-6.84, 0.03, 15.77], [-6.81, -2.35, 15.8], [-9.08, 0.86, 15.81], [-4.58, -3.18, 15.84], [-10.26, 0.14, 17.73], [-5.65, 3.21, 17.74], [-3.4, -2.35, 17.75], [-8.0, -5.6, 17.75], [-6.89, -2.38, 19.75], [-9.04, 0.86, 19.75], [-6.77, 0.0, 19.75], [-4.62, -3.07, 19.77], [-10.22, 0.03, 21.66], [-3.44, -2.35, 21.69], [-7.93, -5.56, 21.7], [-5.73, 3.24, 21.73], [-6.88, 0.14, 23.62], [-4.51, -3.21, 23.64], [-6.78, -2.35, 23.64], [-9.15, 0.83, 23.64], [-3.56, -2.47, 25.71], [-7.86, -5.54, 25.63], [-10.06, 0.22, 25.75], [-5.8, 3.3, 25.64], [-6.84, -0.06, 27.49], [-6.83, -2.46, 27.52], [-9.11, 0.41, 27.93], [-9.37, 2.65, 27.27], [-9.7, 1.97, 29.69], [-5.11, 2.89, 29.58], [-2.88, -2.03, 29.68], [-8.22, -5.77, 29.67], [-9.73, 1.86, 42.71], [-6.98, -4.37, 40.61], [-10.79, 0.49, 39.43], [-9.68, 1.84, 38.22], [-6.91, -4.4, 36.11], [-9.7, 1.84, 33.99], [-10.79, 0.48, 32.74], [-6.98, -4.42, 31.51], [-6.87, 3.02, 42.71], [-8.64, 3.22, 40.61], [-7.93, 1.66, 39.43], [-6.82, 3.01, 38.22], [-8.57, 3.18, 36.11], [-6.82, 3.04, 34.01], [-7.93, 1.66, 32.78], [-8.61, 3.23, 31.59], [-4.01, 4.19, 42.71], [-5.78, 4.39, 40.61], [-5.07, 2.82, 39.43], [-3.96, 4.17, 38.22], [-5.71, 4.35, 36.11], [-3.94, 4.2, 33.98], [-5.04, 2.84, 32.79], [-5.85, 4.38, 31.66], [-7.67, -2.81, 42.71], [-9.44, -2.61, 40.61], [-8.73, -4.18, 39.43], [-7.62, -2.83, 38.22], [-9.37, -2.65, 36.11], [-7.59, -2.87, 33.98], [-8.73, -4.19, 32.78], [-9.46, -2.59, 31.7], [-4.81, -1.65, 42.71], [-6.58, -1.45, 40.61], [-5.86, -3.01, 39.43], [-4.75, -1.66, 38.22], [-6.51, -1.49, 36.11], [-4.76, -1.68, 33.99], [-5.87, -3.01, 32.73], [-6.56, -1.38, 31.65], [-1.94, -0.48, 42.71], [-3.72, -0.28, 40.61], [-3.0, -1.85, 39.43], [-1.89, -0.5, 38.22], [-3.65, -0.32, 36.11], [-1.89, -0.46, 33.99], [-3.03, -1.79, 32.8], [-3.74, -0.3, 31.41], [-8.07, -5.73, 42.71], [-0.86, 0.89, 40.61], [-4.67, 5.74, 39.43], [-12.54, 0.67, 38.22], [-0.79, 0.85, 36.11], [-12.53, 0.67, 34.0], [-4.68, 5.75, 32.75], [-0.86, 0.89, 31.59], [-10.13, -1.06, 42.71], [-11.9, -0.86, 40.61], [-11.19, -2.43, 39.43], [-10.08, -1.08, 38.22], [-11.84, -0.9, 36.11], [-10.09, -1.08, 34.0], [-11.22, -2.44, 32.82], [-11.91, -0.84, 31.56], [-7.27, 0.1, 42.71], [-9.04, 0.3, 40.61], [-8.33, -1.26, 39.43], [-7.22, 0.09, 38.22], [-8.97, 0.26, 36.11], [-7.2, 0.09, 34.01], [-8.31, -1.27, 32.82], [-9.02, 0.33, 31.65], [-4.41, 1.27, 42.71], [-6.18, 1.47, 40.61], [-5.46, -0.1, 39.43], [-4.36, 1.26, 38.22], [-6.11, 1.43, 36.11], [-4.33, 1.27, 33.99], [-5.42, -0.08, 32.81], [-6.12, 1.48, 31.66], [-10.53, -3.98, 42.71], [-3.32, 2.64, 40.61], [-2.6, 1.07, 39.43], [-10.48, -4.0, 38.22], [-3.25, 2.6, 36.11], [-10.49, -4.02, 33.99], [-2.66, 1.07, 32.74], [-3.26, 2.67, 31.51]], "relaxed_positions_A": [[-4.69, 3.98, 7.78], [-2.41, 0.84, 7.69], [-0.51, -0.23, 8.58], [-2.7, 3.0, 8.45], [-3.35, 0.12, 9.78], [-10.21, -2.31, 9.89], [-5.67, 0.87, 9.93], [-7.95, -3.13, 9.86], [-9.09, -6.27, 11.83], [-2.28, 3.2, 11.85], [-4.57, 4.08, 11.85], [-2.38, 0.82, 11.87], [-10.27, -2.38, 13.85], [-5.66, 0.86, 13.86], [-3.39, 0.0, 13.86], [-8.0, -3.07, 13.88], [-0.09, 0.03, 15.77], [-4.59, 4.08, 15.8], [-2.32, 0.86, 15.81], [-2.35, 3.24, 15.84], [-3.51, 0.14, 17.73], [-7.88, -3.21, 17.74], [-10.15, -2.35, 17.75], [-5.77, 0.83, 17.75], [-4.66, 4.04, 19.75], [-2.28, 0.86, 19.75], [-0.01, 0.0, 19.75], [-2.39, 3.35, 19.77], [-3.46, 0.03, 21.66], [-10.19, -2.35, 21.69], [-5.7, 0.86, 21.7], [-7.96, -3.18, 21.73], [-0.13, 0.14, 23.62], [-2.28, 3.21, 23.64], [-4.55, 4.07, 23.64], [-2.4, 0.83, 23.64], [-10.24, -2.21, 25.53], [-5.62, 0.85, 25.63], [-3.41, -0.08, 25.63], [-8.05, -3.06, 25.62], [-4.59, 6.37, 27.49], [-4.58, 3.98, 27.58], [-2.21, 0.97, 27.43], [-2.3, 3.33, 27.4], [-2.57, 1.07, 29.72], [-7.84, -2.62, 29.69], [-10.92, -2.32, 29.74], [-5.75, 0.02, 29.71], [-6.92, -2.44, 7.78], [-9.17, 0.84, 7.69], [-7.26, -0.23, 8.58], [-4.93, -3.42, 8.45], [-10.11, 0.12, 9.78], [-3.46, -2.31, 9.89], [-7.9, -5.55, 9.93], [-5.72, 3.29, 9.86], [-6.86, 0.15, 11.83], [-4.51, -3.22, 11.85], [-6.8, -2.35, 11.85], [-9.14, 0.82, 11.87], [-3.51, -2.38, 13.85], [-7.89, -5.56, 13.86], [-10.15, 0.0, 13.86], [-5.77, 3.35, 13.88], [-6.84, 0.03, 15.77], [-6.81, -2.35, 15.8], [-9.08, 0.86, 15.81], [-4.58, -3.18, 15.84], [-10.26, 0.14, 17.73], [-5.65, 3.21, 17.74], [-3.4, -2.35, 17.75], [-8.0, -5.6, 17.75], [-6.89, -2.38, 19.75], [-9.04, 0.86, 19.75], [-6.77, 0.0, 19.75], [-4.62, -3.07, 19.77], [-10.22, 0.03, 21.66], [-3.44, -2.35, 21.69], [-7.93, -5.56, 21.7], [-5.73, 3.24, 21.73], [-6.88, 0.14, 23.62], [-4.51, -3.21, 23.64], [-6.78, -2.35, 23.64], [-9.15, 0.83, 23.64], [-3.56, -2.45, 25.7], [-7.87, -5.55, 25.63], [-10.12, 0.19, 25.71], [-5.8, 3.33, 25.66], [-6.76, -0.01, 27.49], [-6.83, -2.43, 27.54], [-9.05, 0.47, 27.81], [-9.37, 2.72, 27.31], [-9.64, 1.85, 29.75], [-5.18, 2.82, 29.62], [-2.89, -2.06, 29.71], [-8.25, -5.76, 29.7], [-9.75, 1.85, 42.76], [-7.0, -4.37, 40.66], [-10.81, 0.48, 39.47], [-9.7, 1.83, 38.27], [-6.93, -4.41, 36.15], [-9.74, 1.83, 34.07], [-10.81, 0.48, 32.82], [-6.98, -4.46, 31.53], [-6.89, 3.02, 42.76], [-8.67, 3.22, 40.66], [-7.95, 1.65, 39.47], [-6.84, 3.0, 38.27], [-8.6, 3.18, 36.15], [-6.88, 3.02, 34.04], [-7.96, 1.64, 32.86], [-8.64, 3.19, 31.65], [-4.03, 4.18, 42.76], [-5.81, 4.38, 40.66], [-5.09, 2.82, 39.47], [-3.98, 4.17, 38.27], [-5.74, 4.34, 36.15], [-3.96, 4.17, 34.04], [-5.04, 2.8, 32.86], [-5.85, 4.32, 31.74], [-7.69, -2.82, 42.76], [-9.47, -2.62, 40.66], [-8.75, -4.19, 39.47], [-7.64, -2.84, 38.27], [-9.4, -2.66, 36.15], [-7.62, -2.89, 34.03], [-8.74, -4.2, 32.84], [-9.46, -2.62, 31.76], [-4.83, -1.65, 42.76], [-6.6, -1.45, 40.66], [-5.89, -3.02, 39.47], [-4.78, -1.67, 38.27], [-6.53, -1.49, 36.15], [-4.78, -1.68, 34.05], [-5.87, -3.0, 32.79], [-6.6, -1.4, 31.71], [-1.97, -0.49, 42.76], [-3.74, -0.29, 40.66], [-3.03, -1.85, 39.47], [-1.92, -0.5, 38.27], [-3.67, -0.33, 36.15], [-1.95, -0.47, 34.03], [-3.06, -1.81, 32.85], [-3.77, -0.3, 31.45], [-8.09, -5.74, 42.76], [-0.88, 0.88, 40.66], [-4.69, 5.73, 39.47], [-12.56, 0.66, 38.27], [-0.81, 0.84, 36.15], [-12.55, 0.66, 34.05], [-4.69, 5.71, 32.84], [-0.84, 0.86, 31.67], [-10.15, -1.07, 42.76], [-11.93, -0.87, 40.66], [-11.21, -2.44, 39.47], [-10.1, -1.09, 38.27], [-11.86, -0.91, 36.15], [-10.12, -1.09, 34.05], [-11.22, -2.43, 32.87], [-11.96, -0.83, 31.61], [-7.29, 0.1, 42.76], [-9.07, 0.3, 40.66], [-8.35, -1.27, 39.47], [-7.24, 0.08, 38.27], [-9.0, 0.26, 36.15], [-7.24, 0.06, 34.05], [-8.34, -1.3, 32.89], [-9.03, 0.33, 31.75], [-4.43, 1.26, 42.76], [-6.2, 1.46, 40.66], [-5.49, -0.1, 39.47], [-4.38, 1.25, 38.27], [-6.14, 1.42, 36.15], [-4.34, 1.25, 34.05], [-5.43, -0.09, 32.88], [-6.13, 1.44, 31.75], [-10.55, -3.99, 42.76], [-3.34, 2.63, 40.66], [-2.63, 1.06, 39.47], [-10.5, -4.01, 38.27], [-3.27, 2.59, 36.15], [-10.53, -4.02, 34.03], [-2.68, 1.05, 32.77], [-3.28, 2.67, 31.55]], "largest_force_eV_per_A": 0.05}, "notes_on_the_results": {"warnings": ["The Fermi level has reached r²SCAN's own conduction band, whose carriers hold it back, so the barriers are less sure. The edges are read just behind the relaxed atoms.", "A negative barrier's size isn't reliable, since the edges were corrected after the charge had settled, and the k-mesh misses the band's extremum. It means that there is little or no barrier, and that the other is about the gap.", "The joined cell has rearranged, moving an atom of Ge in Cu₂GeSe₃ by 1.8 Å, and another search could end elsewhere.", "The crystals have begun to react or mix, and the values include that. These atoms have lost at least half of their shortest bonds to their own crystal, and are bonded to the other: 2 Ge of Cu₂GeSe₃ (from Se to Mo) and 2 Se of Cu₂GeSe₃ (from Ge to Mo)."]}, "run_times": ["structure search with the learned potential PET-MAD and D3 (184 atoms): 418 s on 16 vCPUs (AMD EPYC).", "r²SCAN+rVV10 potentials and edges of a bulk crystal in our DFT code (12 atoms): 21 s on 16 vCPUs (AMD EPYC).", "HSE06 band edges of a bulk crystal in our DFT code (12 atoms): 28 s on 16 vCPUs (AMD EPYC).", "r²SCAN+rVV10 relaxation of a slab in our DFT code, 3 runs (88 to 184 atoms): 36 to 1,047 s each on 16 vCPUs (AMD EPYC).", "r²SCAN+rVV10 single point of a slab in our DFT code (184 atoms): 391 s on 60 vCPUs (AMD EPYC).", "r²SCAN+rVV10 single point of a slab in our DFT code, 2 runs (88 to 96 atoms): 93 to 278 s each on 16 vCPUs (AMD EPYC, Intel Xeon)."]}